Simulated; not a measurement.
{"series": "The 180° wall on (10-10), the zigzag inversion boundary IDB*, in AlN, with Gd in place of Al, neutral, at (0.333, 0.667, 0) of the non-polar parent's cell", "what_changes": "the cell's width", "about": "These values are gathered from the members' own records, and the series may have further members that aren't given here. A pair of members is compared in the methods that have both. The methods disagree on it if two put it in opposite orders, each by more than any stated margin, and it's otherwise too close to tell if one is within that margin. Signs are counted likewise. A percentage is null where the mean size is within the margin. Agreement between methods doesn't show that they're right.", "quantities": [{"quantity": "the defect's binding energy to the wall, in eV", "methods_and_checks": ["Plane-wave PAW DFT at 0 K in the DFT code. The structures are r²SCAN+rVV10's, and the other methods are single points on those, scaled to their own lattices. No measured binding energy was found. In cells of 1.5 to 2.25 times the area, those of 54 cases in wurtzites changed on average by 7% of their mean size (one more took another form), three in PbTiO₃ by 27% and nine in HfO₂ by 23%."], "members": [{"member": "one defect to 93 Å²", "r²SCAN+rVV10": 0.036, "r²SCAN": 0.037, "PBEsol": 0.027, "LDA": 0.028, "HSE06": 0.032}, {"member": "one defect to 185 Å²", "r²SCAN+rVV10": 0.044, "r²SCAN": 0.045, "PBEsol": 0.055, "LDA": 0.055, "HSE06": 0.048}], "agreement": {"margin": 0.02, "all methods": {"on_each_member's_sign": {"agree": 2, "disagree": 0}, "on_each_pair's_order": {"agree": 0, "disagree": 0, "too_close_to_tell": 1}}, "r²SCAN against r²SCAN+rVV10": {"on_each_member's_sign": {"agree": 2, "disagree": 0}, "on_each_pair's_order": {"agree": 0, "disagree": 0, "too_close_to_tell": 1}, "mean_difference": 0.001, "mean_absolute_difference_as_percent_of_the_mean_size": 2.5, "mean_absolute_difference_in_changes_between_members_as_percent_of_their_mean_size": null}, "PBEsol against r²SCAN+rVV10": {"on_each_member's_sign": {"agree": 2, "disagree": 0}, "on_each_pair's_order": {"agree": 0, "disagree": 0, "too_close_to_tell": 1}, "mean_difference": 0.001, "mean_absolute_difference_as_percent_of_the_mean_size": 25.0, "mean_absolute_difference_in_changes_between_members_as_percent_of_their_mean_size": null}, "LDA against r²SCAN+rVV10": {"on_each_member's_sign": {"agree": 2, "disagree": 0}, "on_each_pair's_order": {"agree": 0, "disagree": 0, "too_close_to_tell": 1}, "mean_difference": 0.0015, "mean_absolute_difference_as_percent_of_the_mean_size": 23.8, "mean_absolute_difference_in_changes_between_members_as_percent_of_their_mean_size": null}, "HSE06 against r²SCAN+rVV10": {"on_each_member's_sign": {"agree": 2, "disagree": 0}, "on_each_pair's_order": {"agree": 0, "disagree": 0, "too_close_to_tell": 1}, "mean_difference": 0.0, "mean_absolute_difference_as_percent_of_the_mean_size": 10.0, "mean_absolute_difference_in_changes_between_members_as_percent_of_their_mean_size": null}}}, {"quantity": "the barrier of the step through the defect, as the mean of its two directions, less the clean wall's, in eV", "methods_and_checks": ["Plane-wave PAW DFT at 0 K in the DFT code. The structures are r²SCAN+rVV10's, and the other methods are single points on those, scaled to their own lattices. These barriers are for a periodic cell, and none has been checked against a measurement. In AlN eight defects' effects on one changed by 100% of their mean size, on average, in a cell of twice the area. The wall was held flat, so that all the rows of atoms in one plane reverse together. A wall that moves row by row meets lower barriers."], "members": [{"member": "one defect to 93 Å²", "r²SCAN+rVV10": 0.257, "r²SCAN": 0.264, "PBEsol": 0.21, "LDA": 0.21, "HSE06": 0.26}, {"member": "one defect to 185 Å²", "r²SCAN+rVV10": 0.029, "r²SCAN": 0.03, "PBEsol": -0.001, "LDA": -0.006, "HSE06": 0.021}], "agreement": {"margin": 0.02, "all methods": {"on_each_member's_sign": {"agree": 1, "disagree": 0, "too_close_to_tell": 1}, "on_each_pair's_order": {"agree": 1, "disagree": 0}}, "r²SCAN against r²SCAN+rVV10": {"on_each_member's_sign": {"agree": 2, "disagree": 0}, "on_each_pair's_order": {"agree": 1, "disagree": 0}, "mean_difference": 0.004, "mean_absolute_difference_as_percent_of_the_mean_size": 2.8, "mean_absolute_difference_in_changes_between_members_as_percent_of_their_mean_size": 2.6}, "PBEsol against r²SCAN+rVV10": {"on_each_member's_sign": {"agree": 1, "disagree": 0, "too_close_to_tell": 1}, "on_each_pair's_order": {"agree": 1, "disagree": 0}, "mean_difference": -0.0385, "mean_absolute_difference_as_percent_of_the_mean_size": 26.9, "mean_absolute_difference_in_changes_between_members_as_percent_of_their_mean_size": 7.5}, "LDA against r²SCAN+rVV10": {"on_each_member's_sign": {"agree": 1, "disagree": 0, "too_close_to_tell": 1}, "on_each_pair's_order": {"agree": 1, "disagree": 0}, "mean_difference": -0.041, "mean_absolute_difference_as_percent_of_the_mean_size": 28.7, "mean_absolute_difference_in_changes_between_members_as_percent_of_their_mean_size": 5.3}, "HSE06 against r²SCAN+rVV10": {"on_each_member's_sign": {"agree": 2, "disagree": 0}, "on_each_pair's_order": {"agree": 1, "disagree": 0}, "mean_difference": -0.0025, "mean_absolute_difference_as_percent_of_the_mean_size": 3.8, "mean_absolute_difference_in_changes_between_members_as_percent_of_their_mean_size": 4.8}}}, {"quantity": "the highest climb to pass the defect, in the harder direction, less the clean wall's barrier, in eV", "methods_and_checks": ["Plane-wave PAW DFT at 0 K in the DFT code. The structures are r²SCAN+rVV10's, and the other methods are single points on those, scaled to their own lattices. These barriers are for a periodic cell, and none has been checked against a measurement. In AlN eight defects' effects on one changed by 100% of their mean size, on average, in a cell of twice the area. The wall was held flat, so that all the rows of atoms in one plane reverse together. A wall that moves row by row meets lower barriers."], "members": [{"member": "one defect to 93 Å²", "r²SCAN+rVV10": 0.344, "r²SCAN": 0.354, "PBEsol": 0.264, "LDA": 0.269, "HSE06": 0.329}, {"member": "one defect to 185 Å²", "r²SCAN+rVV10": 0.114, "r²SCAN": 0.119, "PBEsol": 0.072, "LDA": 0.07, "HSE06": 0.096}], "agreement": {"margin": 0.02, "all methods": {"on_each_member's_sign": {"agree": 2, "disagree": 0}, "on_each_pair's_order": {"agree": 1, "disagree": 0}}, "r²SCAN against r²SCAN+rVV10": {"on_each_member's_sign": {"agree": 2, "disagree": 0}, "on_each_pair's_order": {"agree": 1, "disagree": 0}, "mean_difference": 0.0075, "mean_absolute_difference_as_percent_of_the_mean_size": 3.3, "mean_absolute_difference_in_changes_between_members_as_percent_of_their_mean_size": 2.2}, "PBEsol against r²SCAN+rVV10": {"on_each_member's_sign": {"agree": 2, "disagree": 0}, "on_each_pair's_order": {"agree": 1, "disagree": 0}, "mean_difference": -0.061, "mean_absolute_difference_as_percent_of_the_mean_size": 26.6, "mean_absolute_difference_in_changes_between_members_as_percent_of_their_mean_size": 16.5}, "LDA against r²SCAN+rVV10": {"on_each_member's_sign": {"agree": 2, "disagree": 0}, "on_each_pair's_order": {"agree": 1, "disagree": 0}, "mean_difference": -0.0595, "mean_absolute_difference_as_percent_of_the_mean_size": 26.0, "mean_absolute_difference_in_changes_between_members_as_percent_of_their_mean_size": 13.5}, "HSE06 against r²SCAN+rVV10": {"on_each_member's_sign": {"agree": 2, "disagree": 0}, "on_each_pair's_order": {"agree": 1, "disagree": 0}, "mean_difference": -0.0165, "mean_absolute_difference_as_percent_of_the_mean_size": 7.2, "mean_absolute_difference_in_changes_between_members_as_percent_of_their_mean_size": 1.3}}}]}